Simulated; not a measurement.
{"material": "P-4m2 Ga₂AsP(001) [zincblende (100)] on P-3m1 SrMg₂Sb₂(0001)", "family": "junctions of semiconductors and insulators", "design": {"substrate": "SrMg2Sb2", "film": "Ga2AsP", "fit": 1}, "method": "One abrupt interface between two stoichiometric slabs in vacuum, at 0 K, with the film strained to the substrate. Indices are on the axes of each space group's standard setting. Each crystal was relaxed beforehand in r²SCAN+rVV10 in VASP. The learned potential PET-MAD ranked its faces and endings, and with D3 chose the arrangement, and but for magnetic metals and some other magnets set the film's thinning and inner displacements and each slab's far face, which DFT holds as they are. r²SCAN+rVV10 in our DFT code (PAW, 480 eV, dipole correction) relaxed up to 6 Å on each side of the interface, and the same atoms of each slab alone, for up to three pairs of endings. The values are those of the pair with the highest work of separation less the cost of its two cuts, which is the potential's less what the bare slabs gain in DFT. A further search with PET-MAD and D3 then tried Ga₂AsP(001) with endings that keep alternate atoms of a plane, as on a chessboard. Its best pair of endings was relaxed in the same way, with its next if that was within 0.5 J/m², unless the potential put them over 1.5 J/m² behind the first search's best. They're ranked against single points of the first search's leading pair on that build, whose relaxed bare substrate they use where they share it. In that ranking the cuts' costs are from the bare slabs' DFT energies. Any lead of under 0.4 J/m² then counts as a tie, as does one against a further pair that rests on the cost of a slab whose two faces are unlike. Band edges are those of the unstrained bulk crystals in HSE06, plus any spin–orbit shift, lined up by the atoms' potentials in each slab's middle, and followed to the interface along any field there. The spin–orbit shifts of SrMg₂Sb₂ and Ga₂AsP are from r²SCAN in VASP.", "check_against_measurements": {"summary": "The valence offsets were compared with published measurements on 103 pairs, whatever face was measured, and the conduction offsets on 40, many of them derived from measured gaps. They were 0.91 and 0.93 eV off (root mean square). Half of the valence offsets were within 0.38 eV, but 19 missed by over 1 eV, and the worst by 3.9 eV. Sorted afterwards, those with a face that is said to be made neutral by a partly filled plane, or with a warning of a field, did no better than predicting no change, and those with a gap of over 6 eV were about 1.2 eV off. The work and the dipole are unchecked. About a fifth of the library was added after this comparison: most of its magnets, ordered alloys and semimetals, every crystal of over 24 atoms, and those with Pr, Nd or a noble gas.", "properties": {"valence offset": {"bar": "missed, with a mean error in a change of 0.92 eV, against a bar of 0.35 and 1.76 for predicting no change", "least_change_taken_as_resolved": "0.95 eV"}, "conduction offset": {"bar": "missed, with a mean error in a change of 0.70 eV, against a bar of 0.35 and 1.42 for predicting no change", "least_change_taken_as_resolved": "0.95 eV"}}}, "warnings": ["Under this face, Ga₂AsP's ordered cell has planes with unlike shares of As and P, where a random alloy's are alike. So its bare levels and the values belong to this ordering and ending, and needn't be the alloy's.", "Ga₂AsP is a small ordered cell, which stands for a crystal whose mixed atoms are usually disordered. Its gap and band edges may differ from a random one's by a few tenths of an eV.", "Nothing tests how far the two crystals would react in time, or whether this interface could be grown. Other faces, endings or oxygen contents can give very different values."], "caution": "Some of these results are doubtful; see the notes after them.", "substrate": {"formula": "SrMg2Sb2", "space_group": "P-3m1", "lattice_lengths_A": [4.714, 4.714, 7.824], "face": "(0001)", "cells_in_the_ending": 1, "outer_planes_before_relaxing": "Mg, Sb at 0.9 Å, Sr at 2.9 Å", "on_the_relaxed_bare_face": "each element's outermost atom lies at a depth of 0.0 Å for Mg, 0.6 Å for Sb and 2.7 Å for Sr", "hse06_gap_eV": 1.29, "r2scan_rvv10_gap_without_spin_orbit_coupling_eV": 1.3, "spin_orbit_coupling_included": true, "bare_ionisation_energy_eV": 4.08, "bare_electron_affinity_eV": 2.78}, "film": {"formula": "Ga2AsP", "space_group": "P-4m2", "lattice_lengths_A": [3.912, 3.912, 5.561], "face": "(001)", "cells_in_the_ending": 2, "outer_planes_before_relaxing": "Ga, P₂ at 1.3 Å, Ga₂ at 2.7 Å", "on_the_relaxed_bare_face": "each element's outermost atom lies at a depth of 0.0 Å for Ga, 0.1 Å for P and 3.0 Å for As", "note": "The lattice lengths are the unstrained crystal's, and the bare levels the strained film's.", "hse06_gap_eV": 1.76, "r2scan_rvv10_gap_without_spin_orbit_coupling_eV": 1.45, "spin_orbit_coupling_included": true, "bare_ionisation_energy_eV": 5.2, "bare_electron_affinity_eV": 3.44}, "fit": "6 cells of Ga₂AsP(001) on 5 of SrMg₂Sb₂(0001), with [100] along [1-100], in 96.2 Å² and 171 atoms; the film is strained by +4.3% and +0.4% in the plane and −2.1% along its normal", "values": {"valence_offset_eV": -0.18, "conduction_offset_eV": 0.29, "work_of_separation_J_per_m2": 1.02, "shortest_distance_across_A": 2.51, "interface_dipole_eV": 0.95, "alignment": "straddling (type I), with the lower conduction edge in SrMg₂Sb₂ and the higher valence edge in SrMg₂Sb₂"}, "standard_errors": {"work_of_separation_J_per_m2": 0.05, "valence_offset_eV": 0.02, "conduction_offset_eV": 0.02, "interface_dipole_eV": 0.59, "shortest_distance_across_A": 0.04}, "definitions": {"valence_offset_eV": "The film's valence edge less the substrate's.", "conduction_offset_eV": "The film's conduction edge less the substrate's.", "work_of_separation_J_per_m2": "The energy to part the interface into two relaxed slabs, with the film still strained.", "shortest_distance_across_A": "The shortest distance between an atom of the substrate and one of the film.", "interface_dipole_eV": "How far joining raises the film's levels against the substrate's, from where a common vacuum level puts them.", "standard_errors": "Rough allowances for tied endings, a field in a slab, charge in r²SCAN's bands or a semimetal's gap on the k-mesh. They aren't statistical, and leave out the method's own error."}, "search": ["the learned potential PET-MAD, with D3's dispersion, relaxed 32 placings of 2 pairs of endings in its first search and 32 more in its further one, and has a work of separation of 1.01 J/m² for the reported placing", "SrMg₂Sb₂ ends, before relaxing and in one cell of its face, in Mg, Sb at 0.9 Å, Sr at 2.9 Å", "Ga₂AsP(001) is made neutral by a partly filled outer plane, and ends, before relaxing and in 2 cells of its face, in Ga, P₂ at 1.3 Å, Ga₂ at 2.7 Å", "Ga₂AsP's indices are on its ordered cell's axes, and its (001) is the (100) face of its parent zincblende"], "other_endings": null, "bonding": "shortest distance across 2.51 Å (P–Mg, the film's atom first); contacts within 1.17 times their covalent radii and 0.7 Å of both atoms' shortest: P–Mg 5.2 per nm² at 2.51–2.65 Å, Ga–Sb 3.1 per nm² at 2.61–2.69 Å, Ga–Mg 2.1 per nm² at 2.95 Å", "structure": {"cell_A": [[0.0, 8.164, 0.0], [-11.784, -4.082, 0.0], [0.0, 0.0, 56.0]], "symbols": "Mg Sb Sr Sb Mg Mg Sb Sr Sb Mg Mg Sb Sr Sb Mg Mg Sb Sr Sb Mg Mg Sb Sr Sb Mg Mg Sb Sr Sb Mg Mg Sb Sr Sb Mg Mg Sb Sr Sb Mg Mg Sb Sr Sb Mg Mg Sb Sr Sb Mg Mg Sb Sr Sb Mg Mg Sb Sr Sb Mg Mg Sb Sr Sb Mg Mg Sb Sr Sb Mg Mg Sb Sr Sb Mg Ga As As Ga Ga P P Ga Ga As As Ga Ga P P Ga Ga As As Ga Ga P P Ga Ga As As Ga Ga P P Ga Ga As As Ga Ga P P Ga Ga As As Ga Ga P P Ga Ga As As Ga Ga P P Ga Ga As As Ga Ga P P Ga Ga As As Ga Ga P P Ga Ga As As Ga Ga P P Ga Ga As As Ga Ga P P Ga Ga As As Ga Ga P P Ga", "substrate_atoms": 75, "positions_from_the_learned_potential_A": [[-7.07, 1.36, 6.51], [-9.43, 2.72, 7.06], [-9.42, 0.0, 9.17], [-7.07, 1.36, 11.16], [-9.43, 2.72, 12.05], [-7.07, 1.36, 14.06], [-9.43, 2.72, 14.96], [-9.43, 0.0, 16.97], [-7.07, 1.36, 18.98], [-9.43, 2.72, 19.88], [-7.07, 1.36, 21.88], [-9.43, 2.72, 22.78], [-9.45, 0.02, 24.71], [-7.2, 1.45, 26.54], [-9.32, 3.03, 27.64], [-2.36, 1.36, 6.51], [-4.72, 2.72, 7.06], [-4.71, 0.0, 9.17], [-2.36, 1.36, 11.16], [-4.71, 2.72, 12.05], [-2.36, 1.36, 14.06], [-4.71, 2.72, 14.96], [-4.71, 0.0, 16.97], [-2.36, 1.36, 18.98], [-4.71, 2.72, 19.88], [-2.36, 1.36, 21.88], [-4.71, 2.72, 22.78], [-4.77, -0.01, 24.81], [-2.36, 1.25, 26.82], [-5.0, 2.54, 27.82], [-4.72, 5.45, 6.51], [-7.07, -1.36, 7.06], [-7.07, 4.08, 9.17], [-4.71, 5.44, 11.16], [-7.07, -1.36, 12.05], [-4.71, 5.44, 14.06], [-7.07, -1.36, 14.96], [-7.07, 4.08, 16.97], [-4.71, 5.44, 18.98], [-7.07, -1.36, 19.88], [-4.71, 5.44, 21.88], [-7.07, -1.36, 22.78], [-7.05, 4.1, 24.71], [-4.79, 5.36, 26.94], [-7.18, -1.05, 27.64], [-9.43, -2.72, 6.51], [-0.0, 2.72, 7.06], [-11.78, -4.08, 9.17], [-9.43, -2.72, 11.16], [-0.0, 2.72, 12.05], [-9.43, -2.72, 14.06], [-0.0, 2.72, 14.96], [0.0, 0.0, 16.97], [-9.43, -2.72, 18.98], [-0.0, 2.72, 19.88], [-9.43, -2.72, 21.88], [-0.0, 2.72, 22.78], [-11.72, 4.07, 24.81], [-9.3, -2.64, 26.54], [-11.49, -1.54, 27.82], [-0.0, 5.45, 6.51], [-2.36, 6.81, 7.06], [-2.35, 4.08, 9.17], [-0.0, 5.44, 11.16], [-2.36, 6.8, 12.05], [-0.0, 5.44, 14.06], [-2.36, 6.8, 14.96], [-2.36, 4.08, 16.97], [-0.0, 5.44, 18.98], [-2.36, 6.8, 19.88], [-0.0, 5.44, 21.88], [-2.36, 6.8, 22.78], [-2.36, 4.04, 24.87], [-11.71, 1.28, 26.93], [-2.35, 6.52, 27.85], [-10.22, -2.98, 49.49], [-0.08, 5.18, 49.38], [-0.71, 1.1, 49.37], [-0.4, 3.14, 47.9], [-0.4, 7.23, 47.9], [-2.36, 7.22, 46.53], [-2.36, 3.15, 46.53], [-2.36, 1.1, 45.25], [-10.21, -2.98, 45.25], [-0.39, 5.18, 43.82], [-0.39, 1.1, 43.82], [-0.39, 3.14, 42.43], [-0.39, 7.22, 42.43], [-2.36, 7.22, 41.09], [-2.36, 3.14, 41.09], [-2.36, 1.1, 39.8], [-10.21, -2.98, 39.8], [-0.39, 5.18, 38.37], [-0.39, 1.1, 38.37], [-0.39, 3.14, 36.99], [-0.39, 7.22, 36.99], [-2.36, 7.22, 35.65], [-2.36, 3.14, 35.65], [-2.36, 1.09, 34.36], [-10.2, -2.99, 34.35], [-0.39, 5.23, 32.96], [-0.38, 1.13, 32.95], [-0.46, 3.19, 31.61], [-0.36, 7.27, 31.56], [-2.36, 7.3, 30.25], [-2.36, 3.43, 30.21], [-2.36, 1.29, 29.43], [-6.29, 1.1, 49.49], [-7.94, 5.18, 49.38], [-8.57, 1.1, 49.37], [-8.25, 3.14, 47.9], [-8.25, -0.94, 47.9], [-10.22, -0.95, 46.53], [-10.22, 3.15, 46.53], [-10.21, 1.1, 45.25], [-6.29, 1.1, 45.25], [-8.25, 5.18, 43.82], [-8.25, 1.1, 43.82], [-8.25, 3.14, 42.43], [-8.25, -0.94, 42.43], [-10.21, -0.94, 41.09], [-10.21, 3.14, 41.09], [-10.21, 1.1, 39.8], [-6.29, 1.1, 39.8], [-8.25, 5.18, 38.37], [-8.25, 1.1, 38.37], [-8.25, 3.14, 36.99], [-8.25, -0.94, 36.99], [-10.21, -0.94, 35.65], [-10.21, 3.14, 35.65], [-10.2, 1.1, 34.35], [-6.3, 1.09, 34.36], [-8.25, 5.09, 32.89], [-8.25, 1.01, 32.89], [-8.2, 3.03, 31.49], [-8.3, -1.05, 31.49], [-10.36, -1.08, 30.17], [-10.15, 3.17, 30.13], [-10.61, 1.05, 29.38], [-2.36, 5.18, 49.49], [-4.01, 1.1, 49.38], [-4.64, 5.19, 49.37], [-4.32, -0.94, 47.9], [-4.33, 3.15, 47.9], [-6.29, 3.14, 46.53], [-6.29, -0.94, 46.53], [-6.29, 5.18, 45.25], [-2.36, 5.18, 45.25], [-4.32, 1.1, 43.82], [-4.32, 5.18, 43.82], [-4.32, -0.94, 42.43], [-4.32, 3.14, 42.43], [-6.29, 3.14, 41.09], [-6.29, -0.94, 41.09], [-6.29, 5.18, 39.8], [-2.36, 5.18, 39.8], [-4.32, 1.1, 38.37], [-4.32, 5.18, 38.37], [-4.32, -0.94, 36.99], [-4.32, 3.14, 36.99], [-6.29, 3.14, 35.65], [-6.29, -0.94, 35.65], [-6.3, 5.19, 34.36], [-2.36, 5.2, 34.37], [-4.33, 1.13, 32.95], [-4.33, 5.23, 32.96], [-4.35, -0.89, 31.56], [-4.25, 3.19, 31.61], [-6.14, 3.01, 30.17], [-6.35, -0.91, 30.14], [-5.89, 5.13, 29.38]], "relaxed_positions_A": [[-7.07, 1.36, 6.51], [-9.43, 2.72, 7.06], [-9.42, 0.0, 9.17], [-7.07, 1.36, 11.16], [-9.43, 2.72, 12.05], [-7.07, 1.36, 14.06], [-9.43, 2.72, 14.96], [-9.43, 0.0, 16.97], [-7.07, 1.36, 18.98], [-9.43, 2.72, 19.88], [-7.07, 1.36, 21.88], [-9.43, 2.72, 22.78], [-9.44, 0.02, 24.72], [-7.2, 1.45, 26.57], [-9.32, 3.03, 27.66], [-2.36, 1.36, 6.51], [-4.72, 2.72, 7.06], [-4.71, 0.0, 9.17], [-2.36, 1.36, 11.16], [-4.71, 2.72, 12.05], [-2.36, 1.36, 14.06], [-4.71, 2.72, 14.96], [-4.71, 0.0, 16.97], [-2.36, 1.36, 18.98], [-4.71, 2.72, 19.88], [-2.36, 1.36, 21.88], [-4.71, 2.72, 22.78], [-4.77, -0.01, 24.8], [-2.36, 1.26, 26.85], [-4.99, 2.56, 27.83], [-4.72, 5.45, 6.51], [-7.07, -1.36, 7.06], [-7.07, 4.08, 9.17], [-4.71, 5.44, 11.16], [-7.07, -1.36, 12.05], [-4.71, 5.44, 14.06], [-7.07, -1.36, 14.96], [-7.07, 4.08, 16.97], [-4.71, 5.44, 18.98], [-7.07, -1.36, 19.88], [-4.71, 5.44, 21.88], [-7.07, -1.36, 22.78], [-7.05, 4.1, 24.72], [-4.78, 5.36, 26.94], [-7.18, -1.05, 27.66], [-9.43, -2.72, 6.51], [-0.0, 2.72, 7.06], [-11.78, -4.08, 9.17], [-9.43, -2.72, 11.16], [0.0, 2.72, 12.05], [-9.43, -2.72, 14.06], [0.0, 2.72, 14.96], [0.0, 0.0, 16.97], [-9.43, -2.72, 18.98], [0.0, 2.72, 19.88], [-9.43, -2.72, 21.88], [0.0, 2.72, 22.78], [-11.72, 4.07, 24.8], [-9.3, -2.63, 26.57], [-11.5, -1.52, 27.83], [-0.0, 5.45, 6.51], [-2.36, 6.81, 7.06], [-2.35, 4.08, 9.17], [0.0, 5.44, 11.16], [-2.36, 6.8, 12.05], [0.0, 5.44, 14.06], [-2.36, 6.8, 14.96], [-2.36, 4.08, 16.97], [0.0, 5.44, 18.98], [-2.36, 6.8, 19.88], [0.0, 5.44, 21.88], [-2.36, 6.8, 22.78], [-2.36, 4.04, 24.85], [-11.72, 1.28, 26.94], [-2.36, 6.56, 27.86], [-10.22, -2.98, 49.52], [-0.08, 5.19, 49.4], [-0.71, 1.11, 49.39], [-0.4, 3.14, 47.92], [-0.4, 7.23, 47.92], [-2.36, 7.22, 46.55], [-2.36, 3.15, 46.55], [-2.36, 1.1, 45.27], [-10.21, -2.98, 45.27], [-0.39, 5.18, 43.84], [-0.39, 1.1, 43.84], [-0.39, 3.14, 42.45], [-0.39, 7.22, 42.45], [-2.36, 7.22, 41.11], [-2.36, 3.14, 41.11], [-2.36, 1.1, 39.82], [-10.21, -2.98, 39.82], [-0.39, 5.18, 38.39], [-0.39, 1.1, 38.39], [-0.39, 3.14, 37.01], [-0.39, 7.22, 37.01], [-2.36, 7.22, 35.67], [-2.36, 3.14, 35.67], [-2.36, 1.09, 34.38], [-10.19, -2.99, 34.38], [-0.39, 5.24, 32.97], [-0.38, 1.13, 32.96], [-0.46, 3.19, 31.62], [-0.36, 7.27, 31.56], [-2.36, 7.31, 30.26], [-2.36, 3.45, 30.22], [-2.36, 1.3, 29.46], [-6.29, 1.1, 49.52], [-7.94, 5.19, 49.4], [-8.57, 1.11, 49.39], [-8.25, 3.14, 47.92], [-8.25, -0.93, 47.92], [-10.22, -0.94, 46.55], [-10.22, 3.15, 46.55], [-10.21, 1.1, 45.27], [-6.29, 1.1, 45.27], [-8.25, 5.18, 43.84], [-8.25, 1.1, 43.84], [-8.25, 3.14, 42.45], [-8.25, -0.94, 42.45], [-10.21, -0.94, 41.11], [-10.21, 3.14, 41.11], [-10.21, 1.1, 39.82], [-6.29, 1.1, 39.82], [-8.25, 5.18, 38.39], [-8.25, 1.1, 38.39], [-8.25, 3.14, 37.01], [-8.25, -0.94, 37.01], [-10.21, -0.94, 35.67], [-10.21, 3.14, 35.67], [-10.2, 1.11, 34.37], [-6.31, 1.09, 34.38], [-8.25, 5.1, 32.9], [-8.25, 1.02, 32.9], [-8.2, 3.04, 31.49], [-8.3, -1.04, 31.5], [-10.36, -1.09, 30.17], [-10.15, 3.17, 30.14], [-10.64, 1.04, 29.4], [-2.36, 5.18, 49.52], [-4.01, 1.1, 49.4], [-4.64, 5.19, 49.39], [-4.33, -0.94, 47.92], [-4.33, 3.15, 47.92], [-6.29, 3.14, 46.55], [-6.29, -0.93, 46.55], [-6.29, 5.18, 45.27], [-2.36, 5.18, 45.27], [-4.32, 1.1, 43.84], [-4.32, 5.18, 43.84], [-4.32, -0.94, 42.45], [-4.32, 3.14, 42.45], [-6.29, 3.14, 41.11], [-6.29, -0.94, 41.11], [-6.29, 5.18, 39.82], [-2.36, 5.18, 39.82], [-4.32, 1.1, 38.39], [-4.32, 5.18, 38.39], [-4.32, -0.94, 37.01], [-4.32, 3.14, 37.01], [-6.29, 3.14, 35.67], [-6.29, -0.94, 35.67], [-6.3, 5.19, 34.37], [-2.36, 5.2, 34.39], [-4.33, 1.13, 32.96], [-4.33, 5.24, 32.97], [-4.36, -0.89, 31.56], [-4.25, 3.19, 31.62], [-6.14, 2.99, 30.17], [-6.34, -0.91, 30.14], [-5.86, 5.13, 29.4]], "largest_force_eV_per_A": 0.019}, "notes_on_the_results": {"warnings": ["The slab of Ga₂AsP carries a field, by which its levels are put 0.13 eV lower at the interface than in its middle. The values are less sure for that.", "Ga₂AsP's bare levels, and so the dipole, are those of its partly filled plane, and may be far from a real surface's. So may the line-up, where the crystals hardly bond.", "Another arrangement ties with the reported one, so its values could have come first."], "why_null": "Values of other_endings that aren't known to be sound are left out."}, "run_times": ["structure search with the learned potential PET-MAD and D3 (171 atoms): 347 s on 16 vCPUs (AMD EPYC).", "r²SCAN+rVV10 potentials and edges of a bulk crystal in our DFT code, 2 runs (4 to 5 atoms): 6 to 7 s each on 16 vCPUs (AMD EPYC, Intel Xeon).", "HSE06 band edges of a bulk crystal in our DFT code, 2 runs (4 to 5 atoms): 6 to 12 s each on 16 vCPUs (AMD EPYC).", "r²SCAN+rVV10 relaxation of a slab in our DFT code, 5 runs (75 to 171 atoms): 69 to 523 s each on 16 vCPUs (AMD EPYC, Intel Xeon).", "r²SCAN+rVV10 single point of a slab in our DFT code, 5 runs (75 to 171 atoms): 103 to 361 s each on 16 vCPUs (AMD EPYC, Intel Xeon).", "structure search with the learned potential PET-MAD and D3 (171 atoms): 436 s on 16 vCPUs (AMD EPYC).", "r²SCAN+rVV10 single point of a slab in our DFT code, 3 runs (171 atoms): 131 to 487 s each on 16 vCPUs (AMD EPYC, Intel Xeon).", "r²SCAN+rVV10 single point of a slab in our DFT code, 4 runs (75 to 96 atoms): 99 to 202 s each on 8 vCPUs (AMD EPYC, Intel Xeon).", "potentials and band edges of a bulk crystal in our DFT code, in r²SCAN+rVV10, 2 runs (4 to 5 atoms): 3 to 13 s each on 16 vCPUs (AMD EPYC, Intel Xeon).", "r²SCAN+rVV10 relaxation of a slab in our DFT code, 4 runs (96 to 171 atoms): 79 to 380 s each on 16 vCPUs (AMD EPYC, Intel Xeon).", "energies of bare slabs, with their faces cut and relaxed, in the learned potential PET-MAD with D3, 2 runs (96 atoms): 22 to 23 s each on 4 vCPUs (AMD EPYC).", "HSE06 band edges of SrMg₂Sb₂, at listed points and over the zone, in our DFT code (5 atoms): 20 s on 16 vCPUs (Intel Xeon).", "HSE06 band edges of Ga₂AsP, at listed points and over the zone, in our DFT code (4 atoms): 11 s on 16 vCPUs (Intel Xeon)."]}